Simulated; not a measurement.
{"series": "Paramagnetic defects on a site of O in monoclinic HfO₂, at the charge +1", "what_changes": "what is there (a small v is a vacancy)", "about": "These values are gathered from the members' own records, and the series may have further members that aren't given here. A pair of members is compared in the methods that have both. The methods disagree on it if two put it in opposite orders, each by more than any stated margin, and it's otherwise too close to tell if one is within that margin. Signs are counted likewise. A percentage is null where the mean size is within the margin. Agreement between methods doesn't show that they're right.", "quantities": [{"quantity": "the principal hyperfine coupling of ¹⁷⁷Hf, for the shell and along the axis where it's largest in HSE06, in MHz", "methods_and_checks": ["These are calculated by DFT in VASP, in HSE06, a dielectric-dependent PBE0, r²SCAN and PBEsol, all at HSE06's static structure, with no spin–orbit coupling. Even in the hybrids, a small isotropic part can be off by tens of per cent or more for that reason, as each record's tests on radicals show. Each cell has one k-point. For the same spin density a coupling goes as 1/S. Against measured couplings, HSE06's median error in size was 7% for nuclei other than transition-metal guests' own, which passed our check, and 39% for those, which missed it: d³ and d⁵ ions were too small, and the d⁷ and d⁸ ions of Co, Ni and Cu too large."], "members": [{"member": "C_O, S = 1/2", "note": "on site 2 of O's 2 kinds (3 Hf at a mean 2.08 Å in the crystal)", "HSE06": 29.3, "DD-PBE0": 29.7, "r²SCAN": 29.7, "PBEsol": 33.5}, {"member": "S_O, S = 1/2", "note": "on site 2 of O's 2 kinds (3 Hf at a mean 2.08 Å in the crystal); never the lowest charge", "HSE06": -15.3, "DD-PBE0": -14.9, "r²SCAN": -18.4, "PBEsol": -11.4}, {"member": "Se_O, S = 1/2", "note": "on site 2 of O's 2 kinds (3 Hf at a mean 2.08 Å in the crystal); never the lowest charge", "HSE06": 34.7, "DD-PBE0": 35.2, "r²SCAN": 35.9, "PBEsol": 35.2}, {"member": "Te_O, S = 1/2", "note": "on site 2 of O's 2 kinds (3 Hf at a mean 2.08 Å in the crystal); never the lowest charge", "HSE06": 119.0, "DD-PBE0": 119.0, "r²SCAN": 120.0, "PBEsol": 108.0}, {"member": "v_O, S = 1/2", "note": "on site 2 of O's 2 kinds (3 Hf at a mean 2.08 Å in the crystal)", "HSE06": 167.0, "DD-PBE0": 168.0, "r²SCAN": 170.0, "PBEsol": 174.0}], "agreement": {"margin": 1.0, "all methods": {"on_each_member's_sign": {"agree": 5, "disagree": 0}, "on_each_pair's_order": {"agree": 10, "disagree": 0}}, "DD-PBE0 against HSE06": {"on_each_member's_sign": {"agree": 5, "disagree": 0}, "on_each_pair's_order": {"agree": 10, "disagree": 0}, "mean_difference": 0.46, "mean_absolute_difference_as_percent_of_the_mean_size": 0.6, "mean_absolute_difference_in_changes_between_members_as_percent_of_their_mean_size": 0.5}, "r²SCAN against HSE06": {"on_each_member's_sign": {"agree": 5, "disagree": 0}, "on_each_pair's_order": {"agree": 10, "disagree": 0}, "mean_difference": 0.5, "mean_absolute_difference_as_percent_of_the_mean_size": 2.4, "mean_absolute_difference_in_changes_between_members_as_percent_of_their_mean_size": 2.9}, "PBEsol against HSE06": {"on_each_member's_sign": {"agree": 5, "disagree": 0}, "on_each_pair's_order": {"agree": 10, "disagree": 0}, "mean_difference": 0.92, "mean_absolute_difference_as_percent_of_the_mean_size": 7.3, "mean_absolute_difference_in_changes_between_members_as_percent_of_their_mean_size": 8.7}}}, {"quantity": "the principal hyperfine coupling of ¹⁷O, for the shell and along the axis where it's largest in HSE06, in MHz", "methods_and_checks": ["These are calculated by DFT in VASP, in HSE06, a dielectric-dependent PBE0, r²SCAN and PBEsol, all at HSE06's static structure, with no spin–orbit coupling. Even in the hybrids, a small isotropic part can be off by tens of per cent or more for that reason, as each record's tests on radicals show. Each cell has one k-point. For the same spin density a coupling goes as 1/S. Against measured couplings, HSE06's median error in size was 7% for nuclei other than transition-metal guests' own, which passed our check, and 39% for those, which missed it: d³ and d⁵ ions were too small, and the d⁷ and d⁸ ions of Co, Ni and Cu too large."], "members": [{"member": "C_O, S = 1/2", "note": "on site 2 of O's 2 kinds (3 Hf at a mean 2.08 Å in the crystal)", "HSE06": -32.8, "DD-PBE0": -32.5, "r²SCAN": -42.6, "PBEsol": -28.4}, {"member": "S_O, S = 1/2", "note": "on site 2 of O's 2 kinds (3 Hf at a mean 2.08 Å in the crystal); never the lowest charge", "HSE06": -143.0, "DD-PBE0": -140.0, "r²SCAN": -150.0, "PBEsol": -114.0}, {"member": "Se_O, S = 1/2", "note": "on site 2 of O's 2 kinds (3 Hf at a mean 2.08 Å in the crystal); never the lowest charge", "HSE06": -115.0, "DD-PBE0": -113.0, "r²SCAN": -122.0, "PBEsol": -93.4}, {"member": "Te_O, S = 1/2", "note": "on site 2 of O's 2 kinds (3 Hf at a mean 2.08 Å in the crystal); never the lowest charge", "HSE06": -96.1, "DD-PBE0": -94.3, "r²SCAN": -100.0, "PBEsol": -81.2}, {"member": "v_O, S = 1/2", "note": "on site 2 of O's 2 kinds (3 Hf at a mean 2.08 Å in the crystal)", "HSE06": -21.6, "DD-PBE0": -21.6, "r²SCAN": -25.3, "PBEsol": -19.0}], "agreement": {"margin": 1.0, "all methods": {"on_each_member's_sign": {"agree": 5, "disagree": 0}, "on_each_pair's_order": {"agree": 10, "disagree": 0}}, "DD-PBE0 against HSE06": {"on_each_member's_sign": {"agree": 5, "disagree": 0}, "on_each_pair's_order": {"agree": 10, "disagree": 0}, "mean_difference": 1.42, "mean_absolute_difference_as_percent_of_the_mean_size": 1.7, "mean_absolute_difference_in_changes_between_members_as_percent_of_their_mean_size": 2.4}, "r²SCAN against HSE06": {"on_each_member's_sign": {"agree": 5, "disagree": 0}, "on_each_pair's_order": {"agree": 10, "disagree": 0}, "mean_difference": -6.28, "mean_absolute_difference_as_percent_of_the_mean_size": 7.7, "mean_absolute_difference_in_changes_between_members_as_percent_of_their_mean_size": 4.7}, "PBEsol against HSE06": {"on_each_member's_sign": {"agree": 5, "disagree": 0}, "on_each_pair's_order": {"agree": 10, "disagree": 0}, "mean_difference": 14.5, "mean_absolute_difference_as_percent_of_the_mean_size": 17.7, "mean_absolute_difference_in_changes_between_members_as_percent_of_their_mean_size": 21.5}}}]}